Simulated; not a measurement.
{"material": "P4/mmm MnIr(110) on P6₃mc CdS(10-10)", "family": "metals on semiconductors and insulators", "design": {"substrate": "CdS", "film": "MnIr", "fit": 1}, "method": "One abrupt interface between two stoichiometric slabs in vacuum, at 0 K, with the film strained to the substrate. Indices are on the axes of each space group's standard setting. Each crystal was relaxed beforehand in r²SCAN+rVV10 in VASP. The learned potential PET-MAD ranked its faces and endings, and with D3 chose the arrangement, and but for magnetic metals and some other magnets set the film's thinning and inner displacements and each slab's far face, which DFT holds as they are. r²SCAN+rVV10 in our DFT code (PAW, 480 eV, dipole correction) relaxed up to 6 Å on each side of the interface, and the same atoms of each slab alone, for up to three pairs of endings. The values are those of the pair with the highest work of separation less the cost of its two cuts, which is the potential's less what the bare slabs gain in DFT. Band edges are those of the unstrained bulk crystals in HSE06, plus any spin–orbit shift from r²SCAN in VASP, lined up by the atoms' potentials in each slab's middle, and followed to the interface along any field there.", "check_against_measurements": {"summary": "The barriers were compared with published measurements on 249 pairs, whatever face was measured and with a pair's two barriers related by its measured gap, and were 0.45 eV off for electrons and 0.53 for holes (root mean square), with the largest misses on wide gaps. Their differences between two substrates under one metal beat predicting none, though for electrons only narrowly without the gaps of over 5 eV, but those between two metals on one substrate didn't: they were 0.44 eV off against 0.38, though 70% of those measured at 0.2 eV or more had the right sign. The works were compared with those of 62 pairs, mostly from liquid drops on ceramics or glass and then raised by 28% (the median by which the solid metals' calculated surface energies exceed their liquids' measured surface tensions), and were 0.76 J/m² too high on average, most of all on nitrides, SiC and diamond, and their differences were worse than predicting none (1.04 against 0.54 J/m²). The dipole is unchecked. Where two metals' barriers were calculated to differ by 0.65 eV or more, the measured difference was typically a third of that, so a ranking of metals is the calculation's, and may not hold in real contacts. The 25 electron barriers that were calculated at 0.6 eV or less, with 1.5 eV or more for holes, were 0.5 eV too low on average. About a fifth of the library was added after this comparison: most of its magnets, ordered alloys and semimetals, every crystal of over 24 atoms, and those with Pr, Nd or a noble gas. Eleven electron barriers with those metals, seven of them Cr's, were then 0.77 eV off, or 0.43 without Cr on BN, which was 2.2 eV too low. Three more were stopped unfinished.", "properties": {"electron barrier": {"bar": "missed, with an error in a change of substrate of 0.63 eV, against a bar of 0.40 and 1.31 for predicting no change", "least_change_taken_as_resolved": "0.65 eV"}, "hole barrier": {"bar": "missed, with an error in a change of substrate of 0.80 eV, against a bar of 0.40 and 1.71 for predicting no change", "least_change_taken_as_resolved": "0.8 eV"}}, "failed": {"a barrier's change between two metals on one substrate": "an error of 0.44 eV, against a bar of 0.40 and 0.38 for predicting no change", "work of separation": "an error in a change of 1.04 J/m², against a bar of 0.45 and 0.54 for predicting no change"}}, "known_limit": "Against measurements of liquid metals on crystals with a gap, this method's works of separation did worse than predicting no change. They are those of ideal, clean faces, and can be many times the measured ones, above all on diamond, SiC and nitrides.", "warnings": ["r²SCAN often makes a magnetic metal's moments too large, as it may MnIr's.", "Nothing tests how far the two crystals would react in time, or whether this interface could be grown. Other faces, endings or oxygen contents can give very different values."], "caution": "Some of these results are doubtful; see the notes after them.", "substrate": {"formula": "CdS", "space_group": "P6_3mc", "lattice_lengths_A": [4.149, 4.149, 6.761], "face": "(10-10)", "cells_in_the_ending": 1, "outer_planes_before_relaxing": "CdS, CdS at 1.2 Å", "on_the_relaxed_bare_face": "each element's outermost atom lies at a depth of 0.0 Å for S and 0.8 Å for Cd", "hse06_gap_eV": 2.19, "r2scan_rvv10_gap_without_spin_orbit_coupling_eV": 1.59, "spin_orbit_coupling_included": true, "bare_ionisation_energy_eV": 6.73, "bare_electron_affinity_eV": 4.54}, "film": {"formula": "MnIr", "space_group": "P4/mmm", "lattice_lengths_A": [2.728, 2.728, 3.598], "face": "(110)", "cells_in_the_ending": 1, "outer_planes_before_relaxing": "MnIr, MnIr at 1.9 Å", "on_the_relaxed_bare_face": "each element's outermost atom lies at a depth of 0.0 Å for Mn and 0.2 Å for Ir", "note": "The lattice lengths are the unstrained crystal's, and the bare levels the strained film's.", "bare_work_function_eV": 4.85}, "fit": "4 cells of MnIr(110) on 2 of CdS(10-10), with [1-12] along [1-21-3], in 56.1 Å² and 96 atoms; the film is strained by +4.0% and −2.9% in the plane and −0.6% along its normal", "values": {"electron_barrier_eV": 0.33, "hole_barrier_eV": 1.86, "work_of_separation_J_per_m2": 1.76, "shortest_distance_across_A": 2.33, "interface_dipole_eV": -0.03}, "standard_errors": {}, "definitions": {"electron_barrier_eV": "The substrate's conduction edge less the Fermi level.", "hole_barrier_eV": "The Fermi level less the substrate's valence edge.", "work_of_separation_J_per_m2": "The energy to part the interface into two relaxed slabs, with the film still strained.", "shortest_distance_across_A": "The shortest distance between an atom of the substrate and one of the film.", "interface_dipole_eV": "How far joining raises the film's levels against the substrate's, from where a common vacuum level puts them."}, "search": ["the learned potential PET-MAD, with D3's dispersion, relaxed 32 placings, and has a work of separation of 1.88 J/m² for this one", "CdS ends, before relaxing and in one cell of its face, in CdS, CdS at 1.2 Å", "MnIr ends, before relaxing and in one cell of its face, in MnIr, MnIr at 1.9 Å", "MnIr's (110) is (100) on the fcc-like axes that are often used for it", "the potential has no spin, and was given V in place of Mn", "in the search, magnetic MnIr kept its bulk's structure throughout"], "other_endings": [], "bonding": "shortest distance across 2.33 Å (Mn–S, the film's atom first); contacts within 1.17 times their covalent radii and 0.7 Å of both atoms' shortest: Mn–S 5.3 per nm² at 2.33–2.52 Å, Ir–S 5.3 per nm² at 2.36–2.54 Å, Mn–Cd 5.3 per nm² at 2.68–3.01 Å, Ir–Cd 8.9 per nm² at 2.70–3.20 Å", "magnetism": ["bulk MnIr is antiferromagnetic, with 3.4 µB on Mn, which came lowest from 6 collinear starts in VASP's r²SCAN before it was relaxed, by 252 meV for each magnetic atom; longer and non-collinear orders weren't tried, and the real crystal's may differ", "in our DFT code's spheres, which differ from VASP's, its magnetic atoms nearest the interface have 3.4 to 3.7 µB on Mn, against 3.9 µB on Mn at the bare face; inside the slab they have 3.4 µB on Mn", "MnIr's cells are counted as magnetic ones, and its slab's moments needn't cancel", "with spins started as in the bulk, the joined cell has 1.3 µB, and its parts 0.6"], "moments_of_the_structures_atoms_bohr_magnetons": [0.0, 0.0, 0.0, 0.0, 0.0, 0.0, 0.0, 0.0, 0.0, 0.0, -0.0, 0.0, 0.0, 0.0, 0.0, 0.0, 0.0, -0.0, -0.0, -0.0, -0.01, -0.0, -0.0, -0.02, 0.0, 0.0, 0.0, 0.0, 0.0, 0.0, 0.0, 0.0, 0.0, 0.0, 0.0, 0.0, 0.0, -0.0, -0.0, 0.0, 0.0, -0.0, -0.0, 0.0, 0.0, -0.0, 0.0, 0.0, 0.13, -3.84, 3.5, 0.11, 0.06, -3.36, 3.43, -0.03, -0.03, -3.48, 3.44, 0.05, 0.12, -3.84, 3.5, 0.11, 0.04, -3.36, 3.43, -0.04, -0.05, -3.44, 3.73, 0.0, 0.12, -3.84, 3.5, 0.11, 0.04, -3.36, 3.39, -0.05, -0.06, -3.45, 3.68, 0.07, 0.12, -3.84, 3.51, 0.11, 0.06, -3.35, 3.42, -0.05, -0.02, -3.45, 3.63, 0.04], "structure": {"cell_A": [[4.149, 6.761, 0.0], [-4.149, 6.761, 0.0], [0.0, 0.0, 44.8]], "symbols": "Cd S Cd S Cd S Cd S Cd S Cd S Cd S Cd S Cd S Cd S Cd S Cd S Cd S Cd S Cd S Cd S Cd S Cd S Cd S Cd S Cd S Cd S Cd S Cd S Ir Mn Mn Ir Ir Mn Mn Ir Ir Mn Mn Ir Ir Mn Mn Ir Ir Mn Mn Ir Ir Mn Mn Ir Ir Mn Mn Ir Ir Mn Mn Ir Ir Mn Mn Ir Ir Mn Mn Ir Ir Mn Mn Ir Ir Mn Mn Ir", "substrate_atoms": 48, "positions_from_the_learned_potential_A": [[-2.07, 6.3, 7.74], [2.07, 4.02, 6.99], [0.0, 3.36, 8.23], [0.0, 0.77, 8.38], [0.0, 6.71, 10.8], [0.0, 10.94, 10.7], [2.07, 3.38, 11.92], [-2.07, 7.6, 11.92], [-2.07, 6.76, 14.32], [2.07, 4.22, 14.32], [0.0, 3.38, 15.52], [0.0, 0.84, 15.52], [-0.0, 6.76, 17.91], [-0.0, 10.98, 17.91], [2.07, 3.38, 19.11], [-2.07, 7.6, 19.11], [-2.07, 6.76, 21.5], [2.07, 4.22, 21.5], [-0.01, 3.4, 22.65], [0.04, 0.89, 22.78], [-0.19, 6.66, 25.42], [0.04, 11.33, 24.4], [2.3, 4.55, 25.91], [-1.84, 8.5, 26.5], [2.08, 6.3, 7.74], [-2.07, 4.02, 6.99], [0.0, 10.13, 8.23], [0.0, 7.54, 8.38], [0.0, 13.47, 10.8], [0.0, 4.18, 10.7], [-2.07, 3.38, 11.92], [2.07, 7.6, 11.92], [2.07, 6.76, 14.32], [-2.07, 4.22, 14.32], [0.0, 10.14, 15.52], [0.0, 7.6, 15.52], [-0.0, 0.0, 17.91], [-0.0, 4.22, 17.91], [-2.07, 3.38, 19.11], [2.07, 7.6, 19.11], [2.07, 6.76, 21.5], [-2.07, 4.22, 21.5], [-0.0, 9.85, 22.35], [-0.01, 7.43, 22.89], [-3.78, 6.97, 25.28], [-0.17, 4.17, 25.06], [1.57, 10.38, 26.01], [2.19, 7.61, 26.21], [3.3, 7.22, 37.81], [-2.4, 6.37, 37.81], [0.71, 1.3, 35.89], [0.19, 12.29, 35.89], [3.3, 7.22, 33.98], [-2.4, 6.37, 33.98], [0.71, 1.3, 32.06], [0.19, 12.29, 32.06], [3.3, 7.22, 30.14], [-2.4, 6.37, 30.14], [0.71, 1.3, 28.22], [0.19, 12.29, 28.22], [1.23, 10.6, 37.81], [-0.33, 2.99, 37.81], [-1.36, 4.68, 35.89], [2.27, 8.91, 35.89], [1.23, 10.6, 33.98], [-0.33, 2.99, 33.98], [-1.36, 4.68, 32.06], [2.27, 8.91, 32.06], [1.23, 10.6, 30.14], [-0.33, 2.99, 30.14], [-1.36, 4.68, 28.22], [2.27, 8.91, 28.22], [-1.88, 8.91, 37.81], [0.71, 8.06, 37.81], [-0.33, 9.75, 35.89], [-0.84, 7.22, 35.89], [-1.88, 8.91, 33.98], [0.71, 8.06, 33.98], [-0.33, 9.75, 32.06], [-0.84, 7.22, 32.06], [-1.88, 8.91, 30.14], [0.71, 8.06, 30.14], [-0.33, 9.75, 28.22], [-0.84, 7.22, 28.22], [0.19, 5.53, 37.81], [2.79, 4.68, 37.81], [1.75, 6.37, 35.89], [1.23, 3.84, 35.89], [0.19, 5.53, 33.98], [2.79, 4.68, 33.98], [1.75, 6.37, 32.06], [1.23, 3.84, 32.06], [0.19, 5.53, 30.14], [2.79, 4.68, 30.14], [1.75, 6.37, 28.22], [1.23, 3.84, 28.22]], "relaxed_positions_A": [[-2.07, 6.3, 7.74], [2.07, 4.02, 6.99], [0.0, 3.36, 8.23], [0.0, 0.77, 8.38], [0.0, 6.71, 10.8], [0.0, 10.94, 10.7], [2.07, 3.38, 11.92], [-2.07, 7.6, 11.92], [-2.07, 6.76, 14.32], [2.07, 4.22, 14.32], [0.0, 3.38, 15.52], [0.0, 0.84, 15.52], [0.0, 6.76, 17.91], [0.0, 10.98, 17.91], [2.07, 3.38, 19.11], [-2.07, 7.6, 19.11], [-2.07, 6.76, 21.5], [2.07, 4.22, 21.5], [-0.0, 3.41, 22.67], [0.03, 0.9, 22.72], [-0.23, 6.69, 25.52], [0.01, 11.32, 24.49], [2.23, 4.54, 26.0], [-2.07, 8.58, 26.71], [2.08, 6.3, 7.74], [-2.07, 4.02, 6.99], [0.0, 10.13, 8.23], [0.0, 7.54, 8.38], [0.0, 13.47, 10.8], [0.0, 4.18, 10.7], [-2.07, 3.38, 11.92], [2.07, 7.6, 11.92], [2.07, 6.76, 14.32], [-2.07, 4.22, 14.32], [0.0, 10.14, 15.52], [0.0, 7.6, 15.52], [0.0, 0.0, 17.91], [0.0, 4.22, 17.91], [-2.07, 3.38, 19.11], [2.07, 7.6, 19.11], [2.07, 6.76, 21.5], [-2.07, 4.22, 21.5], [0.0, 9.88, 22.41], [-0.02, 7.44, 22.91], [-3.78, 7.01, 25.21], [-0.21, 4.19, 25.04], [1.57, 10.39, 26.13], [2.24, 7.57, 26.27], [3.24, 7.02, 37.89], [-2.47, 6.17, 37.89], [0.64, 1.1, 35.97], [0.12, 12.09, 35.97], [3.24, 7.02, 34.05], [-2.47, 6.17, 34.05], [0.63, 1.1, 32.12], [0.12, 12.09, 32.13], [3.21, 7.01, 30.17], [-2.47, 6.16, 30.21], [0.52, 1.08, 28.27], [0.21, 12.06, 28.26], [1.16, 10.4, 37.89], [-0.4, 2.79, 37.89], [-1.43, 4.48, 35.97], [2.2, 8.71, 35.97], [1.16, 10.4, 34.05], [-0.4, 2.79, 34.05], [-1.41, 4.48, 32.12], [2.19, 8.7, 32.12], [1.18, 10.39, 30.21], [-0.4, 2.8, 30.21], [-1.31, 4.51, 28.32], [2.16, 8.78, 28.3], [-1.95, 8.71, 37.89], [0.64, 7.86, 37.89], [-0.4, 9.55, 35.97], [-0.91, 7.02, 35.97], [-1.95, 8.71, 34.05], [0.64, 7.86, 34.05], [-0.39, 9.55, 32.12], [-0.91, 7.01, 32.13], [-1.97, 8.7, 30.22], [0.61, 7.87, 30.17], [-0.36, 9.55, 28.29], [-1.02, 7.03, 28.24], [0.12, 5.33, 37.89], [2.72, 4.48, 37.89], [1.68, 6.17, 35.97], [1.16, 3.64, 35.97], [0.12, 5.33, 34.05], [2.72, 4.48, 34.05], [1.68, 6.17, 32.13], [1.17, 3.64, 32.13], [0.19, 5.35, 30.16], [2.75, 4.48, 30.18], [1.6, 6.22, 28.17], [1.23, 3.59, 28.32]], "largest_force_eV_per_A": 0.055}, "notes_on_the_results": {"warnings": ["The joined cell has rearranged, moving an atom of Cd in CdS by 1.2 Å, and another search could end elsewhere."]}, "run_times": ["structure search with the learned potential PET-MAD and D3 (96 atoms): 168 s on 16 vCPUs (AMD EPYC).", "r²SCAN+rVV10 potentials and edges of a bulk crystal in our DFT code (4 atoms): 5 s on 16 vCPUs (Intel Xeon).", "HSE06 band edges of a bulk crystal in our DFT code (4 atoms): 23 s on 16 vCPUs (Intel Xeon).", "r²SCAN+rVV10 relaxation of a slab in our DFT code, 3 runs (48 to 96 atoms): 43 to 1,489 s each on 16 vCPUs (Intel Xeon).", "r²SCAN+rVV10 single point of a slab in our DFT code (96 atoms): 810 s on 60 vCPUs (Intel Xeon).", "r²SCAN+rVV10 single point of a slab in our DFT code, 2 runs (48 atoms): 119 to 124 s each on 16 vCPUs (Intel Xeon)."]}